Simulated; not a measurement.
{"formula": "TaNb6Sb", "space_group": "Pm-3", "property": "plasma frequency and Fermi velocity", "method": {"name": "r²SCAN", "program": "The DFT code and BoltzTraP2 26.3.1", "known_error": "In our tests on 28 metals, its plasma frequencies missed the measured ones by 13% in the median and were mostly too high, most of all in the magnets Fe and FeSn, at 1.7 and 2.6 times the measured."}, "notes": ["BoltzTraP2 interpolated the bands from 4255 irreducible k-points. The sums over the Fermi surface are at 300 K, without spin–orbit coupling. The plasma frequency is Drude's, unscreened. All electrons are taken to have one mean free path λ, which isn't calculated. Correlations that make electrons heavier are left out."], "values": {"plasma_frequency_eV": 1.93, "rms_fermi_velocity_1e5_m_per_s": 2.49, "resistivity_times_mean_free_path_1e-16_ohm_m2": 36.1}, "structure": {"cell": {"a": 5.283}, "sites": [["Ta", "1a", 0, 0, 0], ["Nb", "6f", 0.2436, 0, 0.5], ["Sb", "1b", 0.5, 0.5, 0.5]], "relaxed_in": "r²SCAN", "starting_structure": "a guess, made by putting other elements into another crystal's structure, and relaxing or resizing it with learned potentials"}, "ground_state": {"method": "r²SCAN", "program": "dft", "energy_above_hull_meV_per_atom": 0, "magnetic_order": "none"}, "notes_on_the_results": {"notes": ["On their own k-mesh, these sums have 0.42 states per eV and atom at the Fermi level."]}, "run_times": {"this_property": ["r²SCAN single point with band energies, 2 runs (8 atoms, 432 k-points): 15 s (bands at 38 k-points) and 15 s (bands at 88 k-points) on 4 vCPUs (AMD EPYC).", "r²SCAN single point with band energies, 11 runs (8 atoms, 432 k-points): from 8 s (bands at 226 k-points) to 22 s (bands at 1,418 k-points) on 16 vCPUs (AMD EPYC), summing to 2.8 min.", "BoltzTraP2, band interpolation and Boltzmann transport, 5 runs (8 atoms, 7 bands): from 4 s (38 irreducible k-points) to 25 s (1,482 irreducible k-points) on 4 vCPUs (AMD EPYC), summing to 44 s.", "BoltzTraP2, band interpolation and Boltzmann transport (8 atoms, 7 bands, 4,255 irreducible k-points): 2.1 min on 32 vCPUs (Intel Xeon).", "Together these used 2.0 vCPU-hours."]}}